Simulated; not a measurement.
{"formula": "GdPoCl", "space_group": "P4/nmm", "property": "band gap", "method": {"name": "HSE06, without phonons or spin–orbit coupling", "program": "dft", "known_error": "We have no test against measurement on compounds of Po or At, and in our tests on 56 of Tl, Pb or Bi, HSE06 without spin–orbit coupling missed the measured gap by 0.5 eV on average, and was usually too wide."}, "notes": ["Whether the gap is direct is judged in the zone of the magnetic cell, which is twice as large as the crystal's primitive cell and folds its bands.", "Spin–orbit coupling, which is left out, may narrow or close this gap.", "In our tests on 27 insulators with polonium, it took 0.7 eV off the gap in the median, and up to 1.5.", "HSE06 with spin–orbit coupling isn't set up here for magnets.", "The remaining notes are on the crystal's structure and ground state.", "Nearly all the compounds of Po from which the hull is built are copies of like elements' compounds, so a missing competing phase is likelier than usual.", "The ground state's two gaps alone don't show whether spin–orbit coupling has inverted the bands.", "r²SCAN+rVV10 can choose the wrong magnetic order, or give one to a crystal that really has none."], "structure": {"origin_choice": 2, "cell": {"a": 4.434, "c": 8.208}, "sites": [["Gd", "2c", 0.25, 0.25, 0.2311], ["Po", "2c", 0.25, 0.25, 0.6337], ["Cl", "2a", 0.75, 0.25, 0]], "relaxed_in": "r²SCAN+rVV10", "starting_structure": "a guess, made by putting other elements into another crystal's structure, with its cell estimated from like compounds, by learned potentials and a fit to DFT's volumes"}, "values": {"band_gap_eV": 0.89, "gap_type": "direct", "least_direct_gap_eV": 0.89, "band_gap_with_spin_orbit_eV": null}, "ground_state": {"method": "r²SCAN+rVV10", "program": "dft", "energy_above_hull_meV_per_atom": 0, "band_gap_eV": 0.69, "band_gap_with_spin_orbit_eV": 0.12, "magnetic_order": "antiferromagnetic"}, "run_times": {"this_property": ["HSE06 single point with band energies, 2 runs (12 atoms, 45 k-points, bands at 9 k-points, spin-polarised): 2.9 to 3.9 min each on 16 vCPUs (Intel Xeon).", "PBEsol+U single point, 2 runs (12 atoms, 8 k-points, spin-polarised): 17 to 37 s each on 4 vCPUs (Intel Xeon).", "PBEsol+U search for the lowest filling of the orbitals (12 atoms, 8 k-points, spin-polarised, light settings): 68 s on 4 vCPUs (Intel Xeon).", "Together these used 1.9 vCPU-hours."]}}